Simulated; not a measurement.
{"formula": "Cs2NaVSe4", "space_group": "P2_1/m", "property": "band gap", "method": {"name": "HSE06, without phonons or spin–orbit coupling, but for the values that name the coupling", "program": "dft", "known_error": "We have no test on such crystals, and in our tests on other compounds of early transition metals HSE06 was usually wider than the measured gap, mostly an edge of absorption, by 0.4 to 1.0 eV."}, "notes": ["HSE06's band edges were sought on its k-mesh, at points where the ground state's bands lie at or near their edges, and where its own levels pointed to a narrower gap. So a place that symmetry doesn't fix is usually taken from those bands, and is only rough.", "Coordinates of k are in the reciprocal axes of the conventional cell."], "values": {"band_gap_eV": 2.11, "gap_type": "indirect", "valence_top_at": "zone-boundary point k = (0.5, 0, 0.5)", "conduction_bottom_at": "zone-boundary point k = (0.5, 0.5, 0)", "least_direct_gap_eV": 2.16, "least_direct_gap_at": "near k = (0.42, 0, −0.33)", "band_gap_with_spin_orbit_eV": 2.08}, "structure": {"cell": {"a": 7.244, "b": 7.375, "c": 10.017, "beta": 89.72}, "sites": [["Cs", "2e", 0.1039, 0.25, 0.166], ["Cs", "2e", 0.6959, 0.25, 0.5131], ["Na", "2e", 0.5906, 0.25, 0.9665], ["V", "2e", 0.2193, 0.25, 0.7392], ["Se", "2e", 0.1951, 0.25, 0.515], ["Se", "2e", 0.9313, 0.25, 0.8287], ["Se", "4f", 0.3776, -0.0023, 0.8046]], "relaxed_in": "r²SCAN+rVV10", "starting_structure": "a guess, made by putting other elements into another crystal's structure, and relaxing or resizing it with learned potentials"}, "ground_state": {"method": "r²SCAN+rVV10", "program": "dft", "energy_above_hull_meV_per_atom": 0, "band_gap_eV": 1.46, "magnetic_order": "none"}, "notes_on_the_results": {"notes": ["The gap with spin–orbit coupling is HSE06's, less the 0.03 eV that the coupling takes from the gap in r²SCAN on this structure."]}, "run_times": {"this_property": ["HSE06 single point with band energies (16 atoms, 36 k-points, bands at 9 k-points): 46 s on 32 vCPUs (Intel Xeon).", "r²SCAN single point (16 atoms, 24 k-points): 15 s on 4 vCPUs (Intel Xeon).", "r²SCAN single point (16 atoms, 72 k-points): 12 s on 16 vCPUs (Intel Xeon).", "r²SCAN single point with band energies, 3 runs (16 atoms, 24 k-points): from 11 s (bands at 21 k-points) to 21 s (bands at 55 k-points) on 16 vCPUs (Intel Xeon), summing to 50 s.", "r²SCAN single point with band energies (16 atoms, 24 k-points, bands at 10 k-points): 26 s on 4 vCPUs (Intel Xeon).", "r²SCAN+SOC single point with band energies (16 atoms, 24 k-points, with a search for the band edges over many further k-points): 16 s on 16 vCPUs (AMD EPYC).", "Together these used 48 vCPU-minutes.", "Of these, the runs added for a study of the band edges with spin–orbit coupling (methods run: r²SCAN, r²SCAN+SOC) used 24 vCPU-minutes.", "A calculation may also rest on runs that weren't added for it."]}}